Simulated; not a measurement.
{"formula": "NbMnB2", "space_group": "Pnma", "property": "magnetocrystalline anisotropy and orbital moments", "method": {"name": "r²SCAN with spin–orbit coupling, in the projected form, by second variation, summed by tetrahedra, without the spins' canting", "program": "dft", "known_error": "On 20 ferromagnetic metals in our tests, given their measured structures and orders, it had the measured easy direction for 16 and the anisotropy constant within a factor of two for 10, but another order can reverse its sign. r²SCAN has no unique form for spins that can tilt. On 60 random magnets with small cells, in the DFT code but with smearing, older PAW data and coarser k-meshes, the spin–orbit part in its multicollinear form, which we trust less, differed from the projected form's by a median of 21%, and had the other sign for 6."}, "notes": ["In the calculated order, spins are parallel out to 3.08 Å, and opposed in all of the Mn–Mn pairs at 3.89 Å and in 2/3 at 4.96 Å. The real crystal's pattern can be another.", "The anisotropy is for 0 K, and includes the dipolar energy. We haven't tested the orbital moments against measurements.", "An element's sites are numbered as they come in the structure.", "The remaining notes are on the crystal's structure and ground state.", "r²SCAN can give a metal moments that are too large, or that the real one lacks, and can choose the wrong order."], "structure": {"cell": {"a": 6.169, "b": 3.076, "c": 8.318}, "sites": [["Nb", "4c", 0.1351, 0.25, 0.131], ["Mn", "4c", 0.4903, 0.25, 0.8921], ["B", "4c", 0.1634, 0.25, 0.8286], ["B", "4c", 0.2437, 0.25, 0.4214]], "relaxed_in": "r²SCAN", "starting_structure": "a guess, made by putting other elements into another crystal's structure, and relaxing or resizing it with learned potentials"}, "values": {"anisotropy_constant_MJ_per_m3": 0.22, "anisotropy_energy_meV_per_magnetic_atom": 0.055, "easy_axis": "a", "hard_axis": "b", "direction_is_clear_of_the_k_point_error": true, "orbital_moments_μB": {"spins along a": {"Nb": 0.0, "Mn": 0.012}, "spins along c": {"Nb": -0.012, "Mn": 0.017}}}, "ground_state": {"method": "r²SCAN", "program": "dft", "energy_above_hull_meV_per_atom": 88, "magnetic_order": "antiferromagnetic"}, "notes_on_the_results": {"notes": ["Spin–orbit coupling is added to the collinear state by second variation. In r²SCAN the spin moments within atomic spheres are Nb ±0.06, Mn ±1.65, B2 ±0.04 μB.", "The easiest direction is a. Spins along c cost 0.055 meV per magnetic atom more, and along b, the hardest, 0.088. The barrier between the first two is K = 0.224 MJ/m³, to within about 0.020 from the k-points and how they are summed.", "In meV per magnetic atom, the energy along c less that along a is made of +0.083 from spin–orbit coupling in second variation with smearing, −0.006 from removing the smearing and −0.021 from the dipolar fields between the atoms (without a sample's shape). Half the change in each element's spin–orbit energy is Nb +0.001, Mn +0.080, B +0.000. That splits what two elements cause together equally between them, and would add up to the first part if second order were exact.", "Orbital moments are means over a site's atoms, projected on orthogonalised (Löwdin) atomic orbitals, in second variation, and positive where parallel to the atom's spin.", "The dipolar part is summed over the spin density of the run without spin–orbit coupling. It leaves out each atom's field on itself, taking an atom to be all the points that lie nearest to it. With touching spheres as the atoms, it would be −0.022 meV per magnetic atom, in place of −0.021.", "In its projected form, r²SCAN sees the spin density only along the direction that is being tested, so a tilt of the spins away from that direction has no exchange field. Symmetry lets the spins cant when they lie along some of these directions. The projected form leaves out the energy of that canting, which can exceed the whole anisotropy, and reverse its sign.", "The finest k-mesh has 1,728 points. The directions' energies are summed on it by tetrahedra, which have no smearing but converge more slowly with the k-mesh. The density, the spin and orbital moments and the elements' shares have a Gaussian smearing of 0.1 eV. The PAW data and the cutoff, of 528 eV, are the defaults of the DFT code."]}, "run_times": {"this_property": ["r²SCAN single point (16 atoms, 216 k-points, spin-polarised): 30 s on 4 vCPUs (Intel Xeon).", "NumPy and SciPy, dipolar sum over the spin density: 6 s on 4 vCPUs (Intel Xeon).", "r²SCAN single point with force-theorem magnetic anisotropy, continued from the converged state (16 atoms, 216 k-points, 1,728-point k-mesh for the non-self-consistent bands, spin-polarised): 6.5 min on 4 vCPUs (Intel Xeon).", "Together these used 28 vCPU-minutes."]}}